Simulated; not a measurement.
{"material": "P-4m2 AlInAs₂(100) [zincblende (110)] on P6₃/mmc InGaO₃(11-20)", "family": "junctions of semiconductors and insulators", "design": {"substrate": "InGaO3", "film": "AlInAs2", "fit": 1}, "method": "One abrupt interface between two stoichiometric slabs in vacuum, at 0 K, with the film strained to the substrate. Indices are on the axes of each space group's standard setting. Each crystal was relaxed beforehand in r²SCAN+rVV10 in VASP. The learned potential PET-MAD ranked its faces and endings, and with D3 chose the arrangement, and but for magnetic metals and some other magnets set the film's thinning and inner displacements and each slab's far face, which DFT holds as they are. r²SCAN+rVV10 in our DFT code (PAW, 480 eV, dipole correction) relaxed up to 6 Å on each side of the interface, and the same atoms of each slab alone, for up to three pairs of endings. The values are those of the pair with the highest work of separation less the cost of its two cuts, which is the potential's less what the bare slabs gain in DFT. Band edges are those of the unstrained bulk crystals in HSE06, plus any spin–orbit shift from r²SCAN in VASP, lined up by the atoms' potentials in each slab's middle, and followed to the interface along any field there.", "check_against_measurements": {"summary": "The valence offsets were compared with published measurements on 103 pairs, whatever face was measured, and the conduction offsets on 40, many of them derived from measured gaps. They were 0.91 and 0.93 eV off (root mean square). Half of the valence offsets were within 0.38 eV, but 19 missed by over 1 eV, and the worst by 3.9 eV. Sorted afterwards, those with a face that is said to be made neutral by a partly filled plane, or with a warning of a field, did no better than predicting no change, and those with a gap of over 6 eV were about 1.2 eV off. The work and the dipole are unchecked. About a fifth of the library was added after this comparison: most of its magnets, ordered alloys and semimetals, every crystal of over 24 atoms, and those with Pr, Nd or a noble gas.", "properties": {"valence offset": {"bar": "missed, with a mean error in a change of 0.92 eV, against a bar of 0.35 and 1.76 for predicting no change", "least_change_taken_as_resolved": "0.95 eV"}, "conduction offset": {"bar": "missed, with a mean error in a change of 0.70 eV, against a bar of 0.35 and 1.42 for predicting no change", "least_change_taken_as_resolved": "0.95 eV"}}}, "warnings": ["Under this face, AlInAs₂'s ordered cell has planes with unlike shares of In and Al, where a random alloy's are alike. So its bare levels and the values belong to this ordering and ending, and needn't be the alloy's.", "AlInAs₂ is a small ordered cell, which stands for a crystal whose mixed atoms are usually disordered. Its gap and band edges may differ from a random one's by a few tenths of an eV.", "Nothing tests how far the two crystals would react in time, or whether this interface could be grown. Other faces, endings or oxygen contents can give very different values."], "caution": "Some of these results are doubtful; see the notes after them.", "substrate": {"formula": "InGaO3", "space_group": "P6_3/mmc", "lattice_lengths_A": [3.322, 3.322, 12.027], "face": "(11-20)", "cells_in_the_ending": 1, "outer_planes_before_relaxing": "In₂Ga₂O₆, In₂Ga₂O₆ at 1.7 Å", "on_the_relaxed_bare_face": "each element's outermost atom lies at a depth of 0.0 Å for O, 0.2 Å for In and 0.3 Å for Ga", "hse06_gap_eV": 3.3, "r2scan_rvv10_gap_without_spin_orbit_coupling_eV": 2.19, "spin_orbit_coupling_included": true, "bare_ionisation_energy_eV": 7.21, "bare_electron_affinity_eV": 3.92}, "film": {"formula": "AlInAs2", "space_group": "P-4m2", "lattice_lengths_A": [4.14, 4.14, 5.898], "face": "(100)", "cells_in_the_ending": 1, "outer_planes_before_relaxing": "AlAs, InAs at 2.1 Å", "on_the_relaxed_bare_face": "each element's outermost atom lies at a depth of 0.0 Å for As, 0.8 Å for Al and 2.3 Å for In", "note": "The lattice lengths are the unstrained crystal's, and the bare levels the strained film's.", "hse06_gap_eV": 1.4, "r2scan_rvv10_gap_without_spin_orbit_coupling_eV": 1.22, "spin_orbit_coupling_included": true, "bare_ionisation_energy_eV": 5.35, "bare_electron_affinity_eV": 3.95}, "fit": "3 cells of AlInAs₂(100) on 1 of InGaO₃(11-20), with [001] along [1-100], in 69.2 Å² and 182 atoms; the film is strained by −2.5% and −3.2% in the plane and +2.1% along its normal", "values": {"valence_offset_eV": 2.92, "conduction_offset_eV": 1.02, "work_of_separation_J_per_m2": 1.62, "shortest_distance_across_A": 1.72, "interface_dipole_eV": 1.06, "alignment": "staggered (type II), with the lower conduction edge in InGaO₃ and the higher valence edge in AlInAs₂"}, "standard_errors": {"valence_offset_eV": 0.2, "conduction_offset_eV": 0.2, "interface_dipole_eV": 0.2}, "definitions": {"valence_offset_eV": "The film's valence edge less the substrate's.", "conduction_offset_eV": "The film's conduction edge less the substrate's.", "work_of_separation_J_per_m2": "The energy to part the interface into two relaxed slabs, with the film still strained.", "shortest_distance_across_A": "The shortest distance between an atom of the substrate and one of the film.", "interface_dipole_eV": "How far joining raises the film's levels against the substrate's, from where a common vacuum level puts them.", "standard_errors": "Rough allowances for tied endings, a field in a slab, charge in r²SCAN's bands or a semimetal's gap on the k-mesh. They aren't statistical, and leave out the method's own error."}, "search": ["the learned potential PET-MAD, with D3's dispersion, relaxed 32 placings of 2 pairs of endings, and has a work of separation of 1.61 J/m² for this one", "InGaO₃ ends, before relaxing and in one cell of its face, in In₂Ga₂O₆, In₂Ga₂O₆ at 1.7 Å", "AlInAs₂ ends, before relaxing and in one cell of its face, in AlAs, InAs at 2.1 Å", "AlInAs₂'s indices are on its ordered cell's axes, and its (100) is the (110) face of its parent zincblende"], "other_endings": ["in the same DFT with AlInAs₂ ending in InAs, AlAs at 2.1 Å, which ranks 0.56 J/m² behind: valence offset +2.63 eV, conduction offset +0.73 eV, dipole +0.63 eV and work of separation 1.06 J/m², with a bare ionisation energy of 5.21 eV for AlInAs₂ and In–O nearest across (its joined cell's furthest atom, of O, moved 1.64 Å; less sure, for a rearranged joined cell)"], "bonding": "shortest distance across 1.72 Å (Al–O, the film's atom first); contacts within 1.17 times their covalent radii and 0.7 Å of both atoms' shortest: Al–O 4.3 per nm² at 1.72–1.83 Å, As–In 2.9 per nm² at 2.50–2.59 Å", "structure": {"cell_A": [[5.753, 0.0, 0.0], [0.0, 12.027, 0.0], [0.0, 0.0, 56.0]], "symbols": "In In Ga Ga O O O O O O In In Ga Ga O O O O O O In In Ga Ga O O O O O O In In Ga Ga O O O O O O In In Ga Ga O O O O O O In In Ga Ga O O O O O O In In Ga Ga O O O O O O In In Ga Ga O O O O O O In In Ga Ga O O O O O O In In Ga Ga O O O O O O In In Ga Ga O O O O O O In As Al As In As Al As In As Al As In As Al As In As Al As In As Al As In As Al As In As Al As In As Al As In As Al As In As Al As In As Al As In As Al As In As Al As In As Al As In As Al As In As Al As In As Al As", "substrate_atoms": 110, "positions_from_the_learned_potential_A": [[5.73, 11.67, 7.05], [0.03, 5.65, 7.05], [4.19, 2.96, 7.13], [1.57, 8.97, 7.13], [0.24, 3.33, 6.95], [5.51, 9.35, 6.95], [4.14, 1.07, 6.9], [1.91, 10.85, 6.85], [1.61, 7.08, 6.9], [3.85, 4.84, 6.85], [2.87, 0.06, 8.47], [2.88, 6.08, 8.47], [1.09, 2.98, 8.58], [4.67, 9.0, 8.58], [2.98, 2.9, 8.6], [2.77, 8.91, 8.6], [0.97, 1.01, 8.49], [4.65, 10.97, 8.76], [4.79, 7.02, 8.49], [1.11, 4.96, 8.76], [5.74, 0.05, 10.26], [0.01, 6.07, 10.26], [3.88, 3.02, 10.28], [1.87, 9.03, 10.28], [0.05, 2.94, 10.22], [5.7, 8.95, 10.22], [3.82, 1.06, 10.27], [1.88, 10.99, 10.21], [1.93, 7.07, 10.27], [3.88, 4.97, 10.21], [2.88, 0.0, 11.9], [2.88, 6.01, 11.9], [0.96, 3.01, 11.9], [4.79, 9.02, 11.9], [2.88, 3.01, 11.9], [2.88, 9.02, 11.9], [0.96, 1.05, 11.9], [4.79, 10.98, 11.9], [4.79, 7.07, 11.9], [0.96, 4.96, 11.9], [5.75, 0.0, 13.56], [5.75, 6.01, 13.56], [3.84, 3.01, 13.56], [1.92, 9.02, 13.56], [5.75, 3.01, 13.56], [5.75, 9.02, 13.56], [3.84, 1.05, 13.56], [1.92, 10.98, 13.56], [1.92, 7.07, 13.56], [3.84, 4.96, 13.56], [2.88, 0.0, 15.22], [2.88, 6.01, 15.22], [0.96, 3.01, 15.22], [4.79, 9.02, 15.22], [2.88, 3.01, 15.22], [2.88, 9.02, 15.22], [0.96, 1.05, 15.22], [4.79, 10.98, 15.22], [4.79, 7.07, 15.22], [0.96, 4.96, 15.22], [5.75, 0.0, 16.88], [5.75, 6.01, 16.88], [3.84, 3.01, 16.88], [1.92, 9.02, 16.88], [5.75, 3.01, 16.88], [5.75, 9.02, 16.88], [3.84, 1.05, 16.88], [1.92, 10.98, 16.88], [1.92, 7.07, 16.88], [3.84, 4.96, 16.88], [2.88, 0.0, 18.54], [2.88, 6.01, 18.54], [0.96, 3.01, 18.54], [4.79, 9.02, 18.54], [2.88, 3.01, 18.54], [2.88, 9.02, 18.54], [0.96, 1.05, 18.54], [4.79, 10.98, 18.54], [4.79, 7.07, 18.54], [0.96, 4.96, 18.54], [0.01, 12.0, 20.23], [5.73, 5.97, 20.19], [3.83, 3.02, 20.16], [1.94, 9.03, 20.19], [0.0, 3.05, 20.19], [0.02, 9.06, 20.13], [3.87, 1.02, 20.26], [1.94, 10.98, 20.34], [1.84, 7.1, 20.12], [3.81, 4.98, 20.2], [2.88, 0.01, 21.96], [2.81, 6.25, 21.77], [0.93, 3.04, 21.83], [5.02, 9.03, 21.85], [2.8, 3.01, 21.74], [3.16, 8.86, 21.71], [0.94, 1.05, 21.99], [4.89, 10.96, 22.06], [4.72, 6.72, 22.07], [1.14, 5.11, 21.9], [5.62, 0.14, 23.66], [5.63, 5.62, 23.56], [3.74, 2.85, 23.35], [2.24, 9.04, 23.37], [5.43, 3.48, 23.12], [0.71, 8.39, 22.7], [3.74, 1.06, 23.57], [2.41, 10.82, 23.88], [2.84, 7.61, 24.35], [2.97, 4.01, 24.47], [4.37, 5.41, 48.48], [2.95, 7.41, 49.15], [1.94, 7.41, 46.91], [0.57, 5.4, 46.82], [4.8, 5.41, 44.69], [3.17, 7.41, 44.74], [1.94, 7.41, 42.62], [0.58, 5.4, 42.61], [4.82, 5.41, 40.5], [3.2, 7.42, 40.5], [1.94, 7.41, 38.39], [0.58, 5.4, 38.39], [4.82, 5.41, 36.28], [3.2, 7.42, 36.28], [1.94, 7.41, 34.17], [0.58, 5.4, 34.16], [4.82, 5.41, 32.05], [3.2, 7.42, 32.05], [1.9, 7.42, 29.98], [0.55, 5.4, 29.92], [4.63, 5.46, 27.9], [3.15, 7.54, 27.92], [1.88, 7.63, 25.81], [0.58, 5.56, 25.96], [4.37, 9.41, 48.48], [2.95, 11.42, 49.15], [1.94, 11.42, 46.91], [0.57, 9.41, 46.82], [4.8, 9.41, 44.69], [3.17, 11.42, 44.74], [1.94, 11.42, 42.62], [0.58, 9.41, 42.61], [4.82, 9.42, 40.5], [3.2, 11.42, 40.5], [1.94, 11.42, 38.39], [0.58, 9.41, 38.39], [4.82, 9.42, 36.28], [3.2, 11.42, 36.28], [1.94, 11.42, 34.17], [0.58, 9.41, 34.16], [4.82, 9.42, 32.05], [3.2, 11.42, 32.05], [1.98, 11.46, 29.89], [0.62, 9.45, 30.01], [4.91, 9.43, 27.89], [3.25, 11.39, 27.78], [1.99, 11.17, 25.63], [0.25, 9.49, 25.6], [4.37, 1.4, 48.48], [2.95, 3.4, 49.15], [1.94, 3.4, 46.91], [0.57, 1.39, 46.82], [4.8, 1.4, 44.69], [3.17, 3.4, 44.74], [1.94, 3.4, 42.62], [0.58, 1.4, 42.61], [4.82, 1.4, 40.5], [3.2, 3.41, 40.5], [1.94, 3.4, 38.39], [0.58, 1.4, 38.39], [4.82, 1.4, 36.28], [3.2, 3.41, 36.28], [1.94, 3.4, 34.17], [0.58, 1.4, 34.16], [4.82, 1.4, 32.05], [3.2, 3.41, 32.05], [1.91, 3.38, 29.95], [0.55, 1.39, 29.91], [4.9, 1.34, 27.68], [3.21, 3.33, 27.89], [1.98, 3.59, 25.8], [0.89, 1.35, 25.71]], "relaxed_positions_A": [[5.73, 11.67, 7.05], [0.03, 5.65, 7.05], [4.19, 2.96, 7.13], [1.57, 8.97, 7.13], [0.24, 3.33, 6.95], [5.51, 9.35, 6.95], [4.14, 1.07, 6.9], [1.91, 10.85, 6.85], [1.61, 7.08, 6.9], [3.85, 4.84, 6.85], [2.87, 0.06, 8.47], [2.88, 6.08, 8.47], [1.09, 2.98, 8.58], [4.67, 9.0, 8.58], [2.98, 2.9, 8.6], [2.77, 8.91, 8.6], [0.97, 1.01, 8.49], [4.65, 10.97, 8.76], [4.79, 7.02, 8.49], [1.11, 4.96, 8.76], [5.74, 0.05, 10.26], [0.01, 6.07, 10.26], [3.88, 3.02, 10.28], [1.87, 9.03, 10.28], [0.05, 2.94, 10.22], [5.7, 8.95, 10.22], [3.82, 1.06, 10.27], [1.88, 10.99, 10.21], [1.93, 7.07, 10.27], [3.88, 4.97, 10.21], [2.88, 0.0, 11.9], [2.88, 6.01, 11.9], [0.96, 3.01, 11.9], [4.79, 9.02, 11.9], [2.88, 3.01, 11.9], [2.88, 9.02, 11.9], [0.96, 1.05, 11.9], [4.79, 10.98, 11.9], [4.79, 7.07, 11.9], [0.96, 4.96, 11.9], [5.75, 0.0, 13.56], [5.75, 6.01, 13.56], [3.84, 3.01, 13.56], [1.92, 9.02, 13.56], [5.75, 3.01, 13.56], [5.75, 9.02, 13.56], [3.84, 1.05, 13.56], [1.92, 10.98, 13.56], [1.92, 7.07, 13.56], [3.84, 4.96, 13.56], [2.88, 0.0, 15.22], [2.88, 6.01, 15.22], [0.96, 3.01, 15.22], [4.79, 9.02, 15.22], [2.88, 3.01, 15.22], [2.88, 9.02, 15.22], [0.96, 1.05, 15.22], [4.79, 10.98, 15.22], [4.79, 7.07, 15.22], [0.96, 4.96, 15.22], [5.75, 0.0, 16.88], [5.75, 6.01, 16.88], [3.84, 3.01, 16.88], [1.92, 9.02, 16.88], [5.75, 3.01, 16.88], [5.75, 9.02, 16.88], [3.84, 1.05, 16.88], [1.92, 10.98, 16.88], [1.92, 7.07, 16.88], [3.84, 4.96, 16.88], [2.88, 0.0, 18.54], [2.88, 6.01, 18.54], [0.96, 3.01, 18.54], [4.79, 9.02, 18.54], [2.88, 3.01, 18.54], [2.88, 9.02, 18.54], [0.96, 1.05, 18.54], [4.79, 10.98, 18.54], [4.79, 7.07, 18.54], [0.96, 4.96, 18.54], [0.01, 12.02, 20.24], [5.73, 5.97, 20.22], [3.84, 3.04, 20.16], [1.93, 9.02, 20.22], [0.01, 3.05, 20.18], [0.02, 9.07, 20.09], [3.86, 1.03, 20.23], [1.95, 10.98, 20.33], [1.86, 7.09, 20.14], [3.82, 4.99, 20.19], [2.88, 0.03, 21.96], [2.79, 6.34, 21.88], [0.94, 3.03, 21.81], [5.04, 9.1, 21.81], [2.8, 2.97, 21.72], [3.21, 8.85, 21.7], [0.93, 1.05, 21.98], [4.88, 11.0, 22.02], [4.75, 6.69, 22.08], [1.17, 5.1, 21.91], [5.6, 0.14, 23.67], [5.62, 5.55, 23.56], [3.73, 2.85, 23.34], [2.27, 9.05, 23.37], [5.43, 3.45, 23.09], [0.79, 8.49, 22.53], [3.73, 1.07, 23.57], [2.52, 10.8, 23.88], [2.78, 7.46, 24.18], [2.99, 4.05, 24.43], [4.4, 5.39, 48.46], [2.98, 7.39, 49.14], [1.97, 7.39, 46.89], [0.6, 5.39, 46.8], [4.83, 5.39, 44.68], [3.2, 7.39, 44.73], [1.97, 7.39, 42.6], [0.61, 5.39, 42.6], [4.85, 5.39, 40.49], [3.23, 7.4, 40.49], [1.97, 7.39, 38.37], [0.61, 5.39, 38.37], [4.85, 5.39, 36.26], [3.23, 7.4, 36.26], [1.97, 7.39, 34.15], [0.61, 5.39, 34.15], [4.85, 5.39, 32.04], [3.23, 7.4, 32.04], [1.94, 7.41, 29.95], [0.59, 5.39, 29.91], [4.63, 5.43, 27.94], [3.17, 7.52, 27.85], [1.92, 7.52, 25.72], [0.56, 5.52, 25.96], [4.4, 9.4, 48.46], [2.98, 11.4, 49.14], [1.97, 11.4, 46.89], [0.6, 9.4, 46.8], [4.83, 9.4, 44.68], [3.2, 11.4, 44.73], [1.97, 11.4, 42.6], [0.61, 9.4, 42.6], [4.85, 9.4, 40.49], [3.23, 11.41, 40.49], [1.97, 11.4, 38.37], [0.61, 9.4, 38.37], [4.85, 9.4, 36.26], [3.23, 11.41, 36.26], [1.97, 11.4, 34.15], [0.61, 9.4, 34.15], [4.85, 9.4, 32.04], [3.23, 11.41, 32.04], [2.02, 11.43, 29.88], [0.65, 9.43, 29.97], [4.96, 9.4, 27.85], [3.3, 11.35, 27.75], [2.05, 11.17, 25.61], [0.32, 9.46, 25.53], [4.4, 1.38, 48.46], [2.98, 3.38, 49.14], [1.97, 3.38, 46.89], [0.6, 1.38, 46.8], [4.83, 1.38, 44.68], [3.2, 3.38, 44.73], [1.97, 3.38, 42.6], [0.61, 1.38, 42.6], [4.85, 1.38, 40.49], [3.23, 3.39, 40.49], [1.97, 3.38, 38.37], [0.61, 1.38, 38.37], [4.85, 1.38, 36.26], [3.23, 3.39, 36.26], [1.97, 3.38, 34.15], [0.61, 1.38, 34.15], [4.85, 1.38, 32.04], [3.23, 3.39, 32.04], [1.94, 3.35, 29.95], [0.58, 1.36, 29.89], [4.94, 1.32, 27.67], [3.24, 3.29, 27.87], [2.02, 3.6, 25.77], [0.94, 1.34, 25.69]], "largest_force_eV_per_A": 0.022}, "notes_on_the_results": {"warnings": ["In r²SCAN's narrower gaps the two crystals' bands overlap, so charge that passes between them may make the offsets too small.", "The joined cell has rearranged, moving an atom of O in InGaO₃ by 1.5 Å, and another search could end elsewhere.", "The crystals have begun to react or mix, and the values include that. These atoms have lost at least half of their shortest bonds to their own crystal, and are bonded to the other: 2 O of InGaO₃ (from In to Al)."]}, "run_times": ["structure search with the learned potential PET-MAD and D3 (182 atoms): 546 s on 16 vCPUs (AMD EPYC).", "r²SCAN+rVV10 potentials and edges of a bulk crystal in our DFT code, 2 runs (4 to 10 atoms): 4 to 6 s each on 16 vCPUs (AMD EPYC).", "HSE06 band edges of a bulk crystal in our DFT code, 2 runs (4 to 10 atoms): 7 to 8 s each on 16 vCPUs (AMD EPYC).", "r²SCAN+rVV10 relaxation of a slab in our DFT code, 5 runs (72 to 182 atoms): 82 to 912 s each on 16 vCPUs (AMD EPYC, Intel Xeon).", "r²SCAN+rVV10 single point of a slab in our DFT code, 5 runs (72 to 182 atoms): 44 to 509 s each on 16 vCPUs (AMD EPYC, Intel Xeon)."]}